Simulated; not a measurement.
{"property": "segregation of a dopant, solute or vacancy to a planar fault", "host": "W", "host_structure": "bcc", "fault": "top of the slip by 1/2[1 -1 1] on (1 1 0)", "guest": "La on a site of W", "series": ["Guests on sites of W at the top of the slip by 1/2[1 -1 1] on (1 1 0) in bcc W"], "definition": "A segregation energy is that of the cell with the guest at a site, less that with it at the reference, 10.2 Å from the fault's middle. A negative one means that the fault binds the guest. The crystal has slipped by 0.50 of the vector, where its energy is highest, so a negative one lowers the barrier to slip.", "method": "r²SCAN, with plane waves and PAW, in a fixed periodic cell of 120 sites, in which the faults lie 23 Å apart and the guest 9.0 Å from its images. The learned potential PET-MAD, which knows no charge, relaxed 15 starts, with the guest or its neighbours pushed off each site. r²SCAN relaxed every atom, from each ideal site, keeping each start's symmetry, with each atomic plane's centre held sideways. The plane waves faded out smoothly about a cutoff of 330 eV, with Gaussian smearing of 0.2 eV, and energies are taken to zero width. It was relaxed on 4×3×1 k-points, and its energy is on 7×6×2 (generalised). The DFT code's search for lower electronic states ran on each final structure, on the coarser mesh, and included magnetic ones. PBEsol and RPBE repeated the main sites as single points on r²SCAN's structures, at 330 and 330 eV. The structures were scaled by 0.995 for PBEsol and 1.009 for RPBE, which brings the pure host to that functional's own volume. There is no spin–orbit coupling, and no vibration or temperature. Neighbours are listed out to 3.35 Å, or to 1.22 times the nearest one's distance if that is more.", "known_errors": "These segregation energies haven't been checked against measurements. Wider or longer cells, or denser k-meshes, moved the energies of ten substitutional solutes in nonmagnetic elemental metals by 0.005 eV (5%) on average, and at most by 0.02. Larger cells weren't tried in compounds. A search with three times the starts and no symmetry changed one of 13 cases drawn at random, none of them an interstitial, by over 0.01 eV. That was Ni in TiN, by 0.06, which can leave its site in several directions. A metal's expansion is an estimate, corrected by the finer mesh's stress and a guessed stiffness, and can differ by 0.05 Å from its relaxed structure's.", "segregation_energy_on_the_site_nearest_the_fault's_middle_eV": {"r2SCAN": -1.697, "PBEsol": -1.429, "RPBE": -1.501}, "agreement": "The methods agree on the sign. They span 0.268, or 17% of their mean size.", "sites": [{"height_ang": -1.22, "segregation_energy_eV": {"r2SCAN": -1.697, "PBEsol": -1.429, "RPBE": -1.501}, "r2SCAN": {"without_the_guest": {"neighbours_ang": "6 W at 2.744, 2 W at 2.796, 4 W at 3.169", "bader_charge_e": 0.0}, "neighbours_ang": "2 W at 2.791, 2 W at 2.820, 2 W at 2.910, 2 W at 2.954, 2 W at 3.284, 2 W at 3.346", "move_off_the_site_ang": 0.21, "bader_charge_e": 0.6, "segregation_on_the_coarser_mesh_eV": -1.696}}, {"height_ang": -3.46, "segregation_energy_eV": {"r2SCAN": -0.243, "PBEsol": -0.198, "RPBE": -0.185}, "r2SCAN": {"without_the_guest": {"neighbours_ang": "2 W at 2.738, 6 W at 2.744, 2 W at 3.164, 4 W at 3.169", "bader_charge_e": 0.0}, "neighbours_ang": "2 W at 2.755, 2 W at 2.784, 2 W at 2.796, 2 W at 2.817, 4 W at 3.244, 2 W at 3.260", "move_off_the_site_ang": 0.05, "bader_charge_e": 0.38, "segregation_on_the_coarser_mesh_eV": -0.26}}, {"height_ang": -5.69, "segregation_energy_eV": {"r2SCAN": 0.025}, "r2SCAN": {"without_the_guest": {"neighbours_ang": "2 W at 2.738, 6 W at 2.744, 4 W at 3.166, 2 W at 3.169", "bader_charge_e": 0.0}, "neighbours_ang": "4 W at 2.786, 2 W at 2.792, 2 W at 2.800, 2 W at 3.237, 2 W at 3.242, 2 W at 3.248", "move_off_the_site_ang": 0.01, "bader_charge_e": 0.42, "segregation_on_the_coarser_mesh_eV": 0.031}}, {"height_ang": -7.93, "segregation_energy_eV": {"r2SCAN": -0.021}, "r2SCAN": {"without_the_guest": {"neighbours_ang": "8 W at 2.745, 6 W at 3.169", "bader_charge_e": 0.0}, "neighbours_ang": "5 W at 2.788, 3 W at 2.794, 6 W at 3.245", "move_off_the_site_ang": 0.0, "bader_charge_e": 0.42, "segregation_on_the_coarser_mesh_eV": -0.029}}, {"height_ang": -10.18, "role": "the reference", "stands_at_eV": 0.0, "r2SCAN": {"without_the_guest": {"neighbours_ang": "8 W at 2.744, 6 W at 3.169", "bader_charge_e": 0.0}, "neighbours_ang": "4 W at 2.788, 4 W at 2.794, 6 W at 3.245", "move_off_the_site_ang": 0.0, "bader_charge_e": 0.42}}], "change_in_the_fault's_energy_for_each_percent_of_those_sites_mJ_per_m2": {"about": "It's an estimate for dilute guests spread at random, with no segregation. One part sums the energies on the 6 atomic planes of W nearest the fault, and is uncertain by about 2.8, from the reference alone. The other is from the clean fault's energies in the DFT code under biaxial strains of ±2%, as each per cent changes the lattice by +0.161%, taken as alike along all axes.", "r2SCAN": -83.3, "its_parts": {"from_the_sites": -86.4, "from_the_lattice": 3.1}}, "relaxation_volume_at_the_reference_from_the_cell's_pressure_r2SCAN_ang3": 7.8, "clean_fault_r2SCAN": {"energy_mJ_per_m2": 1942, "expansion_along_the_normal_ang": 0.18, "volume_for_each_site_ang3": 16.04}, "perfect_crystal_r2SCAN": {"space_group": "Im-3m (229)", "unstrained_cell_to_which_the_indices_refer": {"a_ang": 3.169, "b_ang": 3.169, "c_ang": 3.169, "alpha": 90.0, "beta": 90.0, "gamma": 90.0}, "bulk_modulus_at_fixed_shape_and_sites_GPa": 319}, "structures_r2SCAN": {"about": "The atoms are those nearest the guest, in Å from it, with z along the fault's normal.", "cell_ang": [[7.318, -5.175, 0.0], [1.83, 10.35, 0.0], [0.457, -1.294, 22.59]], "at_a_height_of_-1.22_ang": ["La 0.000 0.000 0.000", "W -1.419 -0.027 2.403", "W 1.420 0.026 2.403", "W 2.814 0.007 -0.175", "W -2.815 -0.009 -0.178", "W -0.928 2.747 -0.248", "W 0.925 -2.748 -0.248", "W 0.916 1.320 -2.478", "W -0.918 -1.322 -2.479", "W -1.877 -2.684 -0.234", "W 1.875 2.687 -0.235", "W 1.834 -1.304 -2.475", "W -1.836 1.304 -2.475", "W 0.474 2.606 2.240", "W -0.476 -2.608 2.242", "W 2.272 -2.562 2.213", "W -2.275 2.564 2.213", "W -3.663 2.587 -0.238", "W 3.651 1.298 -2.472", "W -3.653 -1.298 -2.472", "W -0.007 3.897 -2.482", "W 0.005 -3.897 -2.481", "W 3.204 2.585 2.215", "W -3.208 -2.586 2.214", "W 0.000 0.000 -4.699", "W 4.132 -0.001 2.255", "W -0.468 1.309 4.520", "W 0.466 -1.310 4.521"], "at_the_reference": ["La 0.000 0.000 0.000", "W 2.787 -0.005 -0.004", "W -0.933 2.627 -0.004", "W -2.788 0.001 -0.004", "W 0.932 -2.629 -0.004", "W 0.931 1.315 2.281", "W -0.931 -1.318 2.281", "W 0.931 1.315 -2.283", "W -0.932 -1.318 -2.284", "W -1.868 1.320 -2.301", "W 1.868 -1.322 2.300", "W 1.867 -1.323 -2.300", "W -1.870 1.320 2.300", "W 1.875 2.650 -0.004", "W -1.875 -2.651 -0.005", "W -3.659 2.586 -0.003", "W -0.001 3.888 2.250", "W -0.001 3.888 -2.252", "W 3.666 1.295 -2.252", "W 3.668 1.295 2.250", "W -3.667 -1.296 2.250", "W -3.668 -1.297 -2.253", "W 0.000 -3.891 2.250", "W 0.001 -3.890 -2.253", "W 0.000 -0.001 4.500", "W 0.000 -0.001 -4.505"]}, "run_times": ["r²SCAN relaxation of the perfect crystal, in the DFT code (1 atoms): 11 s on 8 vCPUs (AMD EPYC).", "r²SCAN single points of the perfect crystal, in the DFT code (10 atoms): 65 s on 8 vCPUs (AMD EPYC).", "r²SCAN relaxations and single points along a slip, in the DFT code (10 atoms): 634 s on 16 vCPUs (AMD EPYC).", "a search of a guest's sites and forms on the learned potential PET-MAD (120 atoms): 32 s on 16 vCPUs (Intel Xeon).", "r²SCAN runs of the wide cell without a guest, in the DFT code, 2 runs (120 atoms): 153 to 864 s each on 16 vCPUs (AMD EPYC).", "r²SCAN relaxation and single point of a guest at one site, in the DFT code, 5 runs (120 atoms): 977 to 1,024 s each on 16 vCPUs (AMD EPYC).", "PBEsol search for the perfect crystal's volume, in the DFT code (1 atoms): 5 s on 8 vCPUs (AMD EPYC).", "PBEsol single points on r²SCAN's structures, in the DFT code, 3 runs (120 atoms): 462 to 657 s each on 16 vCPUs (AMD EPYC).", "RPBE search for the perfect crystal's volume, in the DFT code (1 atoms): 5 s on 8 vCPUs (AMD EPYC).", "RPBE single points on r²SCAN's structures, in the DFT code, 3 runs (120 atoms): 447 to 501 s each on 16 vCPUs (AMD EPYC)."]}